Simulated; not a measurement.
{"material": "Fm-3m MgS(100) on I-42m Cu₂CdGeSe₄(001)", "family": "junctions of semiconductors and insulators", "design": {"substrate": "Cu2CdGeSe4", "film": "MgS", "fit": 1}, "method": "One abrupt interface between two stoichiometric slabs in vacuum, at 0 K, with the film strained to the substrate. Indices are on the axes of each space group's standard setting. Each crystal was relaxed beforehand in r²SCAN+rVV10 in VASP. The learned potential PET-MAD ranked its faces and endings, and with D3 chose the arrangement, and but for magnetic metals and some other magnets set the film's thinning and inner displacements and each slab's far face, which DFT holds as they are. r²SCAN+rVV10 in our DFT code (PAW, 480 eV, dipole correction) relaxed up to 6 Å on each side of the interface, and the same atoms of each slab alone, for up to three pairs of endings. The values are those of the pair with the highest work of separation less the cost of its two cuts, which is the potential's less what the bare slabs gain in DFT. Band edges are those of the unstrained bulk crystals in HSE06, plus any spin–orbit shift from r²SCAN in VASP, lined up by the atoms' potentials in each slab's middle, and followed to the interface along any field there.", "check_against_measurements": {"summary": "The valence offsets were compared with published measurements on 103 pairs, whatever face was measured, and the conduction offsets on 40, many of them derived from measured gaps. They were 0.91 and 0.93 eV off (root mean square). Half of the valence offsets were within 0.38 eV, but 19 missed by over 1 eV, and the worst by 3.9 eV. Sorted afterwards, those with a face that is said to be made neutral by a partly filled plane, or with a warning of a field, did no better than predicting no change, and those with a gap of over 6 eV were about 1.2 eV off. The work and the dipole are unchecked. About a fifth of the library was added after this comparison: most of its magnets, ordered alloys and semimetals, every crystal of over 24 atoms, and those with Pr, Nd or a noble gas.", "properties": {"valence offset": {"bar": "missed, with a mean error in a change of 0.92 eV, against a bar of 0.35 and 1.76 for predicting no change", "least_change_taken_as_resolved": "0.95 eV"}, "conduction offset": {"bar": "missed, with a mean error in a change of 0.70 eV, against a bar of 0.35 and 1.42 for predicting no change", "least_change_taken_as_resolved": "0.95 eV"}}}, "warnings": ["Nothing tests how far the two crystals would react in time, or whether this interface could be grown. Other faces, endings or oxygen contents can give very different values."], "caution": "Some of these results are doubtful; see the notes after them.", "substrate": {"formula": "Cu2CdGeSe4", "space_group": "I-42m", "lattice_lengths_A": [5.754, 5.754, 11.037], "face": "(001)", "cells_in_the_ending": 1, "outer_planes_before_relaxing": "Cu, Se₂ at 1.3 Å, CdGe at 2.8 Å (the cut goes through a plane of Cu₂, and leaves it partly filled, with Cu)", "on_the_relaxed_bare_face": "each element's outermost atom lies at a depth of 0.0 Å for Cu, 0.1 Å for Se, 1.5 Å for Cd and 1.6 Å for Ge", "hse06_gap_eV": 0.83, "r2scan_rvv10_gap_without_spin_orbit_coupling_eV": 0.17, "spin_orbit_coupling_included": true, "bare_ionisation_energy_eV": 5.3, "bare_electron_affinity_eV": 4.48}, "film": {"formula": "MgS", "space_group": "Fm-3m", "lattice_lengths_A": [5.18, 5.18, 5.18], "face": "(100)", "cells_in_the_ending": 1, "outer_planes_before_relaxing": "MgS, MgS at 2.6 Å", "on_the_relaxed_bare_face": "each element's outermost atom lies at a depth of 0.0 Å for S and 0.2 Å for Mg", "note": "The lattice lengths are the unstrained crystal's, and the bare levels the strained film's.", "hse06_gap_eV": 3.83, "r2scan_rvv10_gap_without_spin_orbit_coupling_eV": 3.46, "spin_orbit_coupling_included": false, "bare_ionisation_energy_eV": 6.0, "bare_electron_affinity_eV": 2.17}, "fit": "5 cells of MgS(100) on 2 of Cu₂CdGeSe₄(001), with [031] along [110], in 66.2 Å² and 134 atoms; the film is strained by −0.7% and −0.7% in the plane and +0.6% along its normal", "values": {"valence_offset_eV": -1.34, "conduction_offset_eV": 1.66, "work_of_separation_J_per_m2": 0.4, "shortest_distance_across_A": 2.34, "interface_dipole_eV": -0.65, "alignment": "straddling (type I), with the lower conduction edge in Cu₂CdGeSe₄ and the higher valence edge in Cu₂CdGeSe₄"}, "standard_errors": {}, "definitions": {"valence_offset_eV": "The film's valence edge less the substrate's.", "conduction_offset_eV": "The film's conduction edge less the substrate's.", "work_of_separation_J_per_m2": "The energy to part the interface into two relaxed slabs, with the film still strained.", "shortest_distance_across_A": "The shortest distance between an atom of the substrate and one of the film.", "interface_dipole_eV": "How far joining raises the film's levels against the substrate's, from where a common vacuum level puts them."}, "search": ["the learned potential PET-MAD, with D3's dispersion, relaxed 32 placings, and has a work of separation of 0.43 J/m² for this one", "Cu₂CdGeSe₄ ends, before relaxing and in one cell of its face, in Cu, Se₂ at 1.3 Å, CdGe at 2.8 Å (the cut goes through a plane of Cu₂, and leaves it partly filled, with Cu)", "MgS ends, before relaxing and in one cell of its face, in MgS, MgS at 2.6 Å"], "other_endings": [], "bonding": "shortest distance across 2.34 Å (S–Cu, the film's atom first); contacts within 1.17 times their covalent radii and 0.7 Å of both atoms' shortest: S–Cu 3.0 per nm² at 2.34 Å, Mg–Cu 3.0 per nm² at 2.96 Å, Mg–Se 3.0 per nm² at 3.05 Å", "structure": {"cell_A": [[5.754, 5.754, 0.0], [-5.754, 5.754, 0.0], [0.0, 0.0, 51.84]], "symbols": "Cu Se Se Cd Ge Se Se Cu Cu Se Se Cd Ge Se Se Cu Cu Se Se Cd Ge Se Se Cu Cu Se Se Cd Ge Se Se Cu Cu Se Se Cd Ge Se Se Cu Cu Se Se Cd Ge Se Se Cu Cu Se Se Cd Ge Se Se Cu Cu Se Se Cd Ge Se Se Cu Mg S Mg S Mg S Mg S Mg S Mg S Mg S Mg S Mg S Mg S Mg S Mg S Mg S Mg S Mg S Mg S Mg S Mg S Mg S Mg S Mg S Mg S Mg S Mg S Mg S Mg S Mg S Mg S Mg S Mg S Mg S Mg S Mg S Mg S Mg S", "substrate_atoms": 64, "positions_from_the_learned_potential_A": [[-2.88, 5.77, 6.72], [1.17, 4.33, 6.78], [-1.15, 7.19, 6.78], [2.87, 2.88, 8.23], [-0.0, 11.51, 8.31], [4.41, 4.42, 9.79], [-4.42, 7.08, 9.79], [-0.0, 8.63, 11.04], [2.88, 5.75, 11.04], [-1.55, 7.3, 12.31], [1.55, 4.2, 12.31], [0.0, 0.0, 13.8], [2.88, 2.88, 13.8], [1.55, 1.55, 15.3], [4.2, 4.2, 15.3], [-2.88, 5.75, 16.56], [-0.0, 2.88, 16.56], [1.33, 4.43, 17.83], [-1.33, 7.08, 17.83], [2.88, 2.88, 19.32], [0.0, 0.0, 19.32], [4.43, 4.43, 20.82], [1.33, 1.33, 20.82], [0.03, 8.66, 22.08], [2.85, 5.72, 22.09], [-1.52, 7.35, 23.34], [1.52, 4.16, 23.34], [0.0, 11.5, 24.9], [-2.88, 8.63, 24.85], [-4.0, 7.14, 26.34], [4.01, 4.37, 26.34], [0.29, 3.07, 27.11], [2.88, 5.77, 6.72], [1.17, 10.08, 6.78], [-1.15, 1.44, 6.78], [2.87, 8.63, 8.23], [-0.0, 5.75, 8.31], [-1.34, 4.42, 9.79], [1.34, 7.08, 9.79], [-0.0, 2.88, 11.04], [-2.88, 5.75, 11.04], [-1.55, 1.55, 12.31], [-4.2, 4.2, 12.31], [0.0, 5.75, 13.8], [2.88, 8.63, 13.8], [1.55, 7.3, 15.3], [-1.55, 4.2, 15.3], [2.88, 5.75, 16.56], [-0.0, 8.63, 16.56], [-4.43, 4.43, 17.83], [-1.33, 1.33, 17.83], [-2.88, 2.88, 19.32], [0.0, 5.75, 19.32], [-1.33, 4.43, 20.82], [1.33, 7.08, 20.82], [-0.02, 2.85, 22.08], [-2.84, 5.79, 22.09], [4.21, 7.26, 23.32], [-4.2, 4.25, 23.33], [-0.0, 5.76, 24.83], [-2.87, 2.87, 24.77], [1.58, 7.32, 26.28], [-1.57, 4.19, 26.28], [-0.28, 8.43, 27.11], [-1.15, 2.29, 44.93], [-2.29, 4.59, 45.12], [-2.29, 4.59, 42.5], [0.01, 5.74, 42.41], [-3.44, 6.89, 39.84], [-2.29, 4.59, 39.84], [-2.29, 4.59, 37.24], [1.16, 9.19, 37.24], [-3.44, 6.89, 34.63], [-2.29, 4.59, 34.63], [-2.31, 4.61, 32.03], [-3.44, 6.93, 31.97], [-3.46, 6.86, 29.36], [-2.29, 4.6, 29.51], [-3.45, 6.89, 44.93], [1.16, 3.44, 45.12], [1.16, 3.44, 42.5], [3.46, 4.59, 42.41], [0.01, 5.74, 39.84], [1.16, 3.44, 39.84], [1.16, 3.44, 37.24], [-1.14, 2.29, 37.24], [0.01, 5.74, 34.63], [1.16, 3.44, 34.63], [1.16, 3.44, 32.03], [0.01, 5.74, 32.07], [0.01, 5.74, 29.59], [1.12, 3.48, 29.26], [3.46, 4.59, 44.93], [2.31, 6.89, 45.12], [2.31, 6.89, 42.5], [-1.14, 2.29, 42.41], [1.16, 9.19, 39.84], [2.31, 6.89, 39.84], [2.31, 6.89, 37.24], [0.01, 5.74, 37.24], [1.16, 9.19, 34.63], [2.31, 6.89, 34.63], [2.32, 6.88, 32.03], [1.13, 9.19, 32.06], [1.22, 9.21, 29.56], [2.31, 6.88, 29.5], [1.16, 9.2, 44.93], [0.01, 11.49, 45.12], [0.01, 11.5, 42.5], [-3.44, 6.89, 42.41], [-1.14, 2.29, 39.84], [0.01, 11.5, 39.84], [0.01, 11.5, 37.24], [3.46, 4.59, 37.24], [-1.14, 2.29, 34.63], [0.01, 11.5, 34.63], [0.01, 11.5, 31.97], [-1.12, 2.29, 32.06], [-1.21, 2.28, 29.57], [0.01, 11.49, 29.33], [0.01, 5.74, 44.93], [-1.14, 8.04, 45.12], [-1.14, 8.04, 42.5], [1.16, 9.19, 42.41], [3.46, 4.59, 39.84], [-1.14, 8.04, 39.84], [-1.14, 8.04, 37.24], [-3.44, 6.89, 37.24], [3.46, 4.59, 34.63], [-1.14, 8.04, 34.63], [-1.15, 8.05, 32.03], [3.46, 4.55, 31.97], [3.47, 4.62, 29.37], [-1.1, 8.01, 29.25]], "relaxed_positions_A": [[-2.88, 5.77, 6.72], [1.17, 4.33, 6.78], [-1.15, 7.19, 6.78], [2.87, 2.88, 8.23], [-0.0, 11.51, 8.31], [4.41, 4.42, 9.79], [-4.42, 7.08, 9.79], [0.0, 8.63, 11.04], [2.88, 5.75, 11.04], [-1.55, 7.3, 12.31], [1.55, 4.2, 12.31], [0.0, 0.0, 13.8], [2.88, 2.88, 13.8], [1.55, 1.55, 15.3], [4.2, 4.2, 15.3], [-2.88, 5.75, 16.56], [0.0, 2.88, 16.56], [1.33, 4.43, 17.83], [-1.33, 7.08, 17.83], [2.88, 2.88, 19.32], [0.0, 0.0, 19.32], [4.43, 4.43, 20.82], [1.33, 1.33, 20.82], [0.02, 8.65, 22.07], [2.85, 5.72, 22.08], [-1.52, 7.34, 23.34], [1.52, 4.17, 23.34], [0.0, 11.51, 24.88], [-2.88, 8.63, 24.85], [-4.02, 7.15, 26.35], [4.02, 4.35, 26.35], [0.28, 3.1, 27.12], [2.88, 5.77, 6.72], [1.17, 10.08, 6.78], [-1.15, 1.44, 6.78], [2.87, 8.63, 8.23], [-0.0, 5.75, 8.31], [-1.34, 4.42, 9.79], [1.34, 7.08, 9.79], [0.0, 2.88, 11.04], [-2.88, 5.75, 11.04], [-1.55, 1.55, 12.31], [-4.2, 4.2, 12.31], [0.0, 5.75, 13.8], [2.88, 8.63, 13.8], [1.55, 7.3, 15.3], [-1.55, 4.2, 15.3], [2.88, 5.75, 16.56], [0.0, 8.63, 16.56], [-4.43, 4.43, 17.83], [-1.33, 1.33, 17.83], [-2.88, 2.88, 19.32], [0.0, 5.75, 19.32], [-1.33, 4.43, 20.82], [1.33, 7.08, 20.82], [-0.02, 2.86, 22.07], [-2.85, 5.79, 22.08], [4.21, 7.26, 23.32], [-4.2, 4.25, 23.32], [0.0, 5.76, 24.84], [-2.87, 2.88, 24.77], [1.59, 7.32, 26.3], [-1.58, 4.19, 26.3], [-0.28, 8.41, 27.12], [-1.15, 2.29, 44.95], [-2.3, 4.59, 45.13], [-2.3, 4.59, 42.51], [0.01, 5.74, 42.43], [-3.45, 6.89, 39.86], [-2.3, 4.59, 39.86], [-2.3, 4.59, 37.25], [1.16, 9.19, 37.25], [-3.45, 6.89, 34.65], [-2.3, 4.59, 34.65], [-2.31, 4.61, 32.04], [-3.45, 6.93, 31.99], [-3.46, 6.86, 29.33], [-2.3, 4.61, 29.53], [-3.45, 6.89, 44.95], [1.16, 3.44, 45.13], [1.16, 3.44, 42.51], [3.46, 4.59, 42.43], [0.01, 5.74, 39.86], [1.16, 3.44, 39.86], [1.16, 3.44, 37.25], [-1.14, 2.29, 37.25], [0.01, 5.74, 34.65], [1.16, 3.44, 34.65], [1.16, 3.44, 32.03], [0.01, 5.74, 32.09], [0.01, 5.74, 29.58], [1.12, 3.48, 29.27], [3.46, 4.59, 44.95], [2.31, 6.89, 45.13], [2.31, 6.89, 42.51], [-1.15, 2.29, 42.43], [1.16, 9.19, 39.86], [2.31, 6.89, 39.86], [2.31, 6.89, 37.25], [0.01, 5.74, 37.25], [1.16, 9.19, 34.65], [2.31, 6.89, 34.65], [2.32, 6.88, 32.04], [1.13, 9.19, 32.07], [1.22, 9.2, 29.54], [2.31, 6.88, 29.52], [1.15, 9.2, 44.95], [0.0, 11.49, 45.13], [0.01, 11.5, 42.51], [-3.45, 6.89, 42.43], [-1.14, 2.29, 39.86], [0.01, 11.5, 39.86], [0.01, 11.5, 37.25], [3.46, 4.59, 37.25], [-1.14, 2.29, 34.65], [0.01, 11.5, 34.65], [0.01, 11.5, 31.96], [-1.12, 2.29, 32.07], [-1.21, 2.28, 29.54], [0.01, 11.5, 29.35], [0.0, 5.74, 44.95], [-1.15, 8.04, 45.13], [-1.14, 8.04, 42.51], [1.16, 9.19, 42.43], [3.46, 4.59, 39.86], [-1.14, 8.04, 39.86], [-1.14, 8.04, 37.25], [-3.45, 6.89, 37.25], [3.46, 4.59, 34.65], [-1.14, 8.04, 34.65], [-1.15, 8.04, 32.03], [3.46, 4.56, 31.99], [3.47, 4.62, 29.33], [-1.11, 8.0, 29.27]], "largest_force_eV_per_A": 0.057}, "notes_on_the_results": {"known_limit": "Our DFT code often warns that a k-mesh, which is shifted off Γ, lacks the crystal's symmetry. For 107 bulk crystals with that warning, the HSE06 gaps were within 0.1 eV of VASP's. Its effect on the slabs is untested. ", "warnings": ["Cu₂CdGeSe₄'s bare levels, and so the dipole, are those of its partly filled plane, and may be far from a real surface's. So may the line-up, where the crystals hardly bond."]}, "run_times": ["structure search with the learned potential PET-MAD and D3 (134 atoms): 182 s on 16 vCPUs (AMD EPYC).", "r²SCAN+rVV10 potentials and edges of a bulk crystal in our DFT code, 2 runs (2 to 8 atoms): 3 to 15 s each on 16 vCPUs (AMD EPYC).", "HSE06 band edges of a bulk crystal in our DFT code, 2 runs (2 to 8 atoms): 4 to 19 s each on 16 vCPUs (AMD EPYC).", "r²SCAN+rVV10 relaxation of a slab in our DFT code, 3 runs (64 to 134 atoms): 25 to 159 s each on 16 vCPUs (AMD EPYC, Intel Xeon).", "r²SCAN+rVV10 single point of a slab in our DFT code, 3 runs (64 to 134 atoms): 22 to 273 s each on 16 vCPUs (AMD EPYC)."]}